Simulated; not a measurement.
{"formula": "CdB12H12", "space_group": "Cc", "property": "band gap", "method": {"name": "HSE06, without phonons or spin–orbit coupling, but for the values that name the coupling", "program": "dft", "known_error": "In our tests on crystals other than halides to which it gave 4 to 6 eV, HSE06 missed 14 measured band gaps by 0.4 eV on average, nearly always too narrow, and 28 edges of absorption by as much, either way."}, "notes": ["Coordinates of k are in the reciprocal axes of the conventional cell."], "caution": "The crystal's structure or ground state is in some doubt; see the notes after the results.", "structure": {"cell": {"a": 6.687, "b": 12.199, "c": 10.856, "beta": 94.26}, "sites": [["Cd", "4a", 0.034, 0.1598, -0.0347], ["B", "4a", 0.0317, 0.1486, 0.6598], ["B", "4a", 0.0745, 0.0378, 0.5606], ["B", "4a", 0.0862, 0.2726, 0.5845], ["B", "4a", 0.165, 0.2353, 0.4377], ["B", "4a", 0.1614, 0.0918, 0.4212], ["B", "4a", 0.2386, 0.1532, 0.5668], ["B", "4a", 0.2583, 0.3338, 0.9451], ["B", "4a", 0.3253, 0.4164, 0.0767], ["B", "4a", 0.3343, 0.2721, 0.0898], ["B", "4a", 0.419, 0.2169, 0.9501], ["B", "4a", 0.4069, 0.451, 0.9279], ["B", "4a", 0.4635, 0.3284, 0.8498], ["H", "4a", 0.0623, 0.1384, 0.7696], ["H", "4a", 0.0888, 0.3331, 0.8982], ["H", "4a", 0.1344, 0.0477, 0.1082], ["H", "4a", 0.1464, 0.3516, 0.6391], ["H", "4a", 0.2194, 0.2251, 0.1514], ["H", "4a", 0.2065, 0.47, 0.1258], ["H", "4a", 0.2745, 0.2892, 0.3762], ["H", "4a", 0.2757, 0.0446, 0.3609], ["H", "4a", 0.3682, 0.1286, 0.9096], ["H", "4a", 0.3346, 0.4734, 0.3693], ["H", "4a", 0.406, 0.1477, 0.6117], ["H", "4a", 0.4393, 0.3199, 0.7412]], "relaxed_in": "r²SCAN+rVV10", "starting_structure": "a guess, made by putting other elements into another crystal's structure, and relaxing or resizing it with learned potentials"}, "values": {"band_gap_eV": 4.62, "gap_type": "indirect", "valence_top_at": "Γ", "conduction_bottom_at": "zone-boundary point k = (0.5, 0.5, −0.5)", "least_direct_gap_eV": 4.76, "least_direct_gap_at": "zone-boundary point k = (0.5, 0.5, −0.5)", "band_gap_with_spin_orbit_eV": 4.62}, "ground_state": {"method": "r²SCAN+rVV10", "program": "dft", "energy_above_hull_meV_per_atom": 0, "band_gap_eV": 3.78, "magnetic_order": "none"}, "notes_on_the_results": {"notes": ["Spin–orbit coupling doesn't change the gap in r²SCAN on this structure, and so is taken not to change HSE06's.", "The remaining notes are on the crystal's structure and ground state.", "The crystal's relaxation moved far from the starting structure.", "The crystal's strongest bonds, judged by their lengths, formed layers before its relaxation, and now form a three-dimensional network."]}, "run_times": {"this_property": ["HSE06 single point with band energies (50 atoms, 18 k-points, bands at 6 k-points): 61 s on 16 vCPUs (Intel Xeon).", "r²SCAN single point, 2 runs (50 atoms): 8 s (24 k-points) and 11 s (96 k-points) on 16 vCPUs.", "r²SCAN single point with band energies, 2 runs (50 atoms, 24 k-points): 20 s (bands at 28 k-points) and 21 s (bands at 67 k-points) on 16 vCPUs (Intel Xeon).", "r²SCAN+SOC single point with band energies (50 atoms, 24 k-points, with a search for the band edges over many further k-points): 43 s on 16 vCPUs (AMD EPYC).", "Together these used 44 vCPU-minutes.", "Of these, the runs added for a study of the band edges with spin–orbit coupling (methods run: r²SCAN, r²SCAN+SOC) used 27 vCPU-minutes.", "A calculation may also rest on runs that weren't added for it."]}}